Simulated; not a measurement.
{"formula": "Nb2W4Si5", "space_group": "Ibam", "property": "orbital make-up of the electronic states", "method": {"name": "r²SCAN, with Löwdin's projections of the states", "program": "our DFT code", "known_error": "In our tests on 61 crystals, our DFT code and VASP agreed within 0.05 eV on a centre and 1 point on a share nine times in ten, but another choice of orbitals often changes a share by 10 to 60% of itself, and typically moves a centre by 0.1 eV, or by 0.3 for an early metal's d and 0.7 for a metal's p."}, "notes": ["Our DFT code projects the states on free atoms' orbitals, made orthogonal by Löwdin's method, and our own script averages over energy, so counts and shares are approximate.", "A shell's centre is the mean energy of the middle 80% of its filled states, over all its element's atoms, and its marks are the means around their 10% and 90% points. Its count includes its share of the bonds, so a formally empty shell has one too.", "Energies are from the Fermi level, and states are counted down to −17 eV. A shell may have gaps between its marks, so its centre is a mean and needn't be a level. Weight in a distant band can pull a mark far out, and the centre too.", "Densities of states are of both spins, and are converged to about 5%, except beside narrow peaks and in dips. Those at the Fermi level are averaged over about 0.1 eV, so beside a steep edge they take in its tail.", "The rest of the states lies in shells that aren't named, such as most elements' outer s, or in no orbital, as between the atoms. Most metals' empty p shells aren't projected on, so their neighbours' counts and shares take in part of that weight.", "These states are calculated without spin–orbit coupling, which would split W 5d."], "structure": {"cell": {"a": 7.752, "b": 16.297, "c": 5.095}, "sites": [["Nb", "8j", 0.1202, 0.1426, 0], ["W", "8g", 0, 0.3081, 0.25], ["W", "8j", 0.2475, 0.4385, 0], ["Si", "4a", 0, 0, 0.25], ["Si", "8j", 0.0801, 0.5633, 0], ["Si", "8j", 0.2048, 0.788, 0]], "relaxed_in": "r²SCAN", "starting_structure": "a guess, made by putting other elements into another crystal's structure, and relaxing or resizing it with learned potentials"}, "values": {"filled_shells": {"Nb 4d": {"electrons_per_atom": 4.4, "centre_eV": -2.91, "lower_mark_eV": -6.9, "upper_mark_eV": -0.5}, "W 5d": {"electrons_per_atom": 5.3, "centre_eV": -3.38, "lower_mark_eV": -7.1, "upper_mark_eV": -0.7}, "Si 3p": {"electrons_per_atom": 2.8, "centre_eV": -4.7, "lower_mark_eV": -8.4, "upper_mark_eV": -2.4}}, "states_at_the_fermi_level_per_eV_per_atom": 0.56, "mean_states_per_eV_per_atom_in_ranges_from_the_fermi_level": {"−1.5 to 0 eV": 0.45, "−0.3 to 0 eV": 0.6, "0 to 0.3 eV": 0.58, "0 to 1.5 eV": 0.52}, "shares_at_the_fermi_level_percent": {"W 5d": 54, "Nb 4d": 32, "Si 3p": 7, "the rest": 7}, "states_at_the_fermi_level_per_eV_per_atom_of_its_element": {"Nb 4d": 0.99, "W 5d": 0.84, "Si 3p": 0.083}}, "ground_state": {"method": "r²SCAN", "program": "our DFT code", "energy_above_hull_meV_per_atom": 56, "magnetic_order": "none"}, "notes_on_the_results": {"notes": ["Within 1.5 eV of the Fermi level the density of states, per eV and atom and averaged over about 0.1 eV, is highest (0.62) at −0.25 eV. Within 1.5 eV of the Fermi level it is lowest (0.28) at −1.35 eV."]}, "run_times": {"this_property": ["Our DFT code, r²SCAN single point with density of states (22 atoms, 7×7×7 k-mesh, 14×14×14 k-mesh for the density of states): 3.2 min on 16 vCPUs (Intel Xeon)."]}}